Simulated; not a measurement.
{"series": "Ordered monolayers: R = octadecyl; bare rutile GeO₂(110); 4.20 molecules per nm²", "what_changes": "the head", "about": "These values are gathered from the members' own records, and the series may have further members that aren't given here. A pair of members is compared in the methods that have both. The methods disagree on it if two put it in opposite orders, each by more than any stated margin, and it's otherwise too close to tell if one is within that margin. Signs are counted likewise. A percentage is null where the mean size is within the margin. Agreement between methods doesn't show that they're right.", "quantities": [{"quantity": "the energy of the equation, per molecule, in eV", "methods_and_checks": ["Plane-wave PAW DFT in VASP 6.6.1, at 0 K with no vibrations. rev-vdW-DF2 relaxed the structures, and r²SCAN+rVV10, optB88-vdW and BEEF-vdW are single points on those. These calculations missed our marks against measured monolayers, as their changes of work function are off by 69 to 87%, mostly too negative, and their energies are unchecked. A second, harder search of 55 random layers found a packing over 0.1 eV lower for 3 of them, by up to 0.3 eV (16%). It moved their changes of work function, which depend strongly on the packing, by about 0.14 eV (12%) on average, and by up to 1.6 eV."], "members": [{"member": "R–COOH → RCOO* + H*", "rev-vdW-DF2": -3.15, "r²SCAN+rVV10": -3.45, "optB88-vdW": -3.88, "BEEF-vdW": -2.32}, {"member": "R–NH₂ → RNH₂*", "note": "Not every molecule has a bond to the face, going by distances.", "rev-vdW-DF2": -2.82, "r²SCAN+rVV10": -2.98, "optB88-vdW": -3.47, "BEEF-vdW": -2.25}, {"member": "R–OH → RO* + H*", "note": "Protons moved as it relaxed. In each cell the molecules have given 2 to the face, where by the equation they give 3. The values are of the relaxed structure.", "rev-vdW-DF2": -2.71, "r²SCAN+rVV10": -2.93, "optB88-vdW": -3.37, "BEEF-vdW": -1.87}, {"member": "R–PO(OH)₂ → RPO₃H* + H*", "note": "Not every molecule has a bond to the face, going by distances. Protons moved as it relaxed. In each cell the molecules have given 2 to the face, where by the equation they give 3. The values are of the relaxed structure.", "rev-vdW-DF2": -3.82, "r²SCAN+rVV10": -4.18, "optB88-vdW": -4.55, "BEEF-vdW": -2.92}, {"member": "R–SH → RS* + H*", "note": "Not every molecule has a bond to the face, going by distances. Protons moved as it relaxed. In each cell the molecules have given 2 to the face, where by the equation they give 3. The values are of the relaxed structure.", "rev-vdW-DF2": -2.52, "r²SCAN+rVV10": -2.64, "optB88-vdW": -3.18, "BEEF-vdW": -1.97}, {"member": "R–SO₃H → RSO₃* + H*", "note": "Not every molecule has a bond to the face, going by distances. Protons moved as it relaxed. In each cell the molecules have given 2 to the face, where by the equation they give 3. The values are of the relaxed structure.", "rev-vdW-DF2": -3.25, "r²SCAN+rVV10": -3.56, "optB88-vdW": -4.0, "BEEF-vdW": -2.55}], "agreement": {"margin": 0.1, "all methods": {"on_each_member's_sign": {"agree": 6, "disagree": 0}, "on_each_pair's_order": {"agree": 11, "disagree": 0, "too_close_to_tell": 4}}, "r²SCAN+rVV10 against rev-vdW-DF2": {"on_each_member's_sign": {"agree": 6, "disagree": 0}, "on_each_pair's_order": {"agree": 13, "disagree": 0, "too_close_to_tell": 2}, "mean_difference": -0.245, "mean_absolute_difference_as_percent_of_the_mean_size": 8.0, "mean_absolute_difference_in_changes_between_members_as_percent_of_their_mean_size": 20.5}, "optB88-vdW against rev-vdW-DF2": {"on_each_member's_sign": {"agree": 6, "disagree": 0}, "on_each_pair's_order": {"agree": 13, "disagree": 0, "too_close_to_tell": 2}, "mean_difference": -0.697, "mean_absolute_difference_as_percent_of_the_mean_size": 22.9, "mean_absolute_difference_in_changes_between_members_as_percent_of_their_mean_size": 9.2}, "BEEF-vdW against rev-vdW-DF2": {"on_each_member's_sign": {"agree": 6, "disagree": 0}, "on_each_pair's_order": {"agree": 12, "disagree": 0, "too_close_to_tell": 3}, "mean_difference": 0.732, "mean_absolute_difference_as_percent_of_the_mean_size": 24.0, "mean_absolute_difference_in_changes_between_members_as_percent_of_their_mean_size": 31.8}}}, {"quantity": "the change of work function, in eV", "methods_and_checks": ["Plane-wave PAW DFT in VASP 6.6.1, at 0 K with no vibrations. rev-vdW-DF2 relaxed the structures, and r²SCAN+rVV10, optB88-vdW and BEEF-vdW are single points on those. These calculations missed our marks against measured monolayers, as their changes of work function are off by 69 to 87%, mostly too negative, and their energies are unchecked. A second, harder search of 55 random layers found a packing over 0.1 eV lower for 3 of them, by up to 0.3 eV (16%). It moved their changes of work function, which depend strongly on the packing, by about 0.14 eV (12%) on average, and by up to 1.6 eV."], "members": [{"member": "R–COOH → RCOO* + H*", "rev-vdW-DF2": -1.71, "r²SCAN+rVV10": -1.74, "optB88-vdW": -1.7, "BEEF-vdW": -1.64}, {"member": "R–NH₂ → RNH₂*", "note": "Not every molecule has a bond to the face, going by distances.", "rev-vdW-DF2": -2.98, "r²SCAN+rVV10": -3.05, "optB88-vdW": -2.99, "BEEF-vdW": -2.97}, {"member": "R–OH → RO* + H*", "note": "Protons moved as it relaxed. In each cell the molecules have given 2 to the face, where by the equation they give 3. The values are of the relaxed structure.", "rev-vdW-DF2": -2.24, "r²SCAN+rVV10": -2.29, "optB88-vdW": -2.24, "BEEF-vdW": -2.19}, {"member": "R–PO(OH)₂ → RPO₃H* + H*", "note": "Not every molecule has a bond to the face, going by distances. Protons moved as it relaxed. In each cell the molecules have given 2 to the face, where by the equation they give 3. The values are of the relaxed structure.", "rev-vdW-DF2": -2.7, "r²SCAN+rVV10": -2.76, "optB88-vdW": -2.7, "BEEF-vdW": -2.66}, {"member": "R–SH → RS* + H*", "note": "Not every molecule has a bond to the face, going by distances. Protons moved as it relaxed. In each cell the molecules have given 2 to the face, where by the equation they give 3. The values are of the relaxed structure.", "rev-vdW-DF2": -1.53, "r²SCAN+rVV10": -1.53, "optB88-vdW": -1.54, "BEEF-vdW": -1.49}, {"member": "R–SO₃H → RSO₃* + H*", "note": "Not every molecule has a bond to the face, going by distances. Protons moved as it relaxed. In each cell the molecules have given 2 to the face, where by the equation they give 3. The values are of the relaxed structure.", "rev-vdW-DF2": -2.21, "r²SCAN+rVV10": -2.26, "optB88-vdW": -2.22, "BEEF-vdW": -2.15}], "agreement": {"margin": 0.3, "all methods": {"on_each_member's_sign": {"agree": 6, "disagree": 0}, "on_each_pair's_order": {"agree": 12, "disagree": 0, "too_close_to_tell": 3}}, "r²SCAN+rVV10 against rev-vdW-DF2": {"on_each_member's_sign": {"agree": 6, "disagree": 0}, "on_each_pair's_order": {"agree": 12, "disagree": 0, "too_close_to_tell": 3}, "mean_difference": -0.0433, "mean_absolute_difference_as_percent_of_the_mean_size": 1.9, "mean_absolute_difference_in_changes_between_members_as_percent_of_their_mean_size": 4.3}, "optB88-vdW against rev-vdW-DF2": {"on_each_member's_sign": {"agree": 6, "disagree": 0}, "on_each_pair's_order": {"agree": 12, "disagree": 0, "too_close_to_tell": 3}, "mean_difference": -0.00333, "mean_absolute_difference_as_percent_of_the_mean_size": 0.3, "mean_absolute_difference_in_changes_between_members_as_percent_of_their_mean_size": 1.4}, "BEEF-vdW against rev-vdW-DF2": {"on_each_member's_sign": {"agree": 6, "disagree": 0}, "on_each_pair's_order": {"agree": 12, "disagree": 0, "too_close_to_tell": 3}, "mean_difference": 0.045, "mean_absolute_difference_as_percent_of_the_mean_size": 2.0, "mean_absolute_difference_in_changes_between_members_as_percent_of_their_mean_size": 3.6}}}]}